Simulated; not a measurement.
{"formula": "Zr12Al3Sb", "space_group": "Pmmm", "property": "magnetic ground state among collinear orders", "method": {"name": "r²SCAN", "program": "dft", "known_error": "On metals with no moment on V to Ni or in an f shell in our tests, it told rightly whether a magnet has a net moment or is an antiferromagnet in 4 of 7, gave moments to 7 of 18 that have no magnetic order, and made weak magnets' moments several times too large. Its competing phases and elements may have used any of our builds. Put on one zero, their energies agreed within 0.13 meV per atom in nine of ten, but about one magnetic run in fifty ended in another state."}, "notes": ["The moments are spins alone, and a site's is that within a sphere whose radius is about 0.4 of its atom's shortest bond.", "A label such as Zr1 counts that element's sites, in the structure's order.", "The values with spin–orbit coupling rest on a further run, with no atom moved and the spins started along c. All the others leave it out.", "The polarisation is averaged over about 0.1 eV."], "caution": "Some of these results are doubtful; see the notes after them.", "values": {"magnetic_order": "ferromagnetic", "kind_of_order_is_decided_in_this_method": false, "net_moment_μB_per_formula_unit": 2.47, "magnetisation_T": 0.084, "site_moments_μB": {"Zr1": 0.09, "Zr2": 0.1, "Zr3": 0.11, "Zr4": 0.08, "Zr5": 0.1}, "spin_polarisation_at_fermi_level_percent": 15, "with_spin_orbit": {"net_spin_moment_μB_per_formula_unit": 2.56}, "without_it_on_the_same_k_points": {"net_spin_moment_μB_per_formula_unit": 2.57}, "list_of_orders": [{"order": "parallel spins", "energy_meV_per_magnetic_atom": 0}, {"order": "no moments", "energy_meV_per_magnetic_atom": 4.0}]}, "structure": {"cell": {"a": 5.562, "b": 5.557, "c": 11.141}, "sites": [["Zr", "2m", 0, 0.2502, 0], ["Zr", "2n", 0, 0.2445, 0.5], ["Zr", "2s", 0.5, 0, 0.1238], ["Zr", "2s", 0.5, 0, 0.371], ["Zr", "4x", 0.2478, 0.5, 0.2472], ["Al", "1f", 0.5, 0.5, 0], ["Al", "2q", 0, 0, 0.2523], ["Sb", "1h", 0.5, 0.5, 0.5]], "relaxed_in": "r²SCAN", "starting_structure": "a guess, made by putting other elements into a known structure and scaling its cell"}, "ground_state": {"method": "r²SCAN", "program": "dft", "energy_above_hull_meV_per_atom": 70}, "notes_on_the_results": {"notes": ["By their coarse meshes of k-points, the list's energies can be several meV off.", "The magnetic order is undecided, since the lowest states are too close to rank with confidence. One of them has no moments, and the values are for another. DFT often gives a metal weak moments that the real one lacks, so this one's may not be real.", "This is the lowest state found from ten collinear starts. The list's distances and energies, per Zr, are from rougher runs with fewer k-points, on the structure relaxed from parallel spins. With the two compared states relaxed and with the full k-points, the best other state lies 3.9 meV per Zr higher."]}}